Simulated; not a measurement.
{"reaction": "WCl5 + SiH2Cl2 → W(SiHCl2)Cl4 + HCl", "what": "Silylation in the gas: the SiHCl2 of SiH2Cl2 takes the place of Cl on W, and that leaves with its H.", "about": "One reaction of two uncharged molecules in the gas. The first is a precursor for atomic layer or chemical vapour deposition, a fragment of one or the product of its earlier exchanges, and the other a co-reactant, etchant, by-product or radical that it may meet. Such reactions run where doses overlap, and are only analogues of those on a surface. The reaction was listed by rule, so the same pair may react faster in another way, and its molecules may never have been made. Each is taken as a monomer, though some, such as BH3 and many of Al's, dimerise. Formulas show which atoms are joined, and no multiple bonds.", "method": {"program": "PySCF 2.15.1, in Gaussian basis sets with density fitting. Elements beyond Kr have scalar-relativistic core potentials, and lighter ones no relativity.", "search": "The learned potential OrbMol-v2 searched each molecule's shapes, conformers and spins. It sought the path from random guesses with the bonds half made, and by drawing the free molecules together, and followed each saddle down on both sides. Isomers of one complex are taken to interconvert freely.", "structures": "The lowest few forms of each molecule and the lowest path's saddles were relaxed in ωB97X-D3(BJ), in def2-TZVP with def2-SVP on C and H. So were that path's intermediates, and the reactants' complex and the deepest one where the potential binds them by over 34 kJ/mol, in one whole spin. That functional also gave the harmonic vibrations (by finite differences), the dipoles, the Mayer bond orders and the Hirshfeld charges, whose free atoms are spherical, spin-restricted Hartree–Fock ones.", "energies": "Single points on those structures in def2-TZVPD, with no counterpoise correction. ωB97M-V is the main method, and each molecule has the spin that is lowest in it. Open shells are unrestricted, and so is a singlet saddle, pair's complex or molecule with a partly filled d shell, where ωB97X-D3(BJ) finds that lower. Those states were tested for stability only in that functional, from which the others start. The d⁰ molecules of Cr, Ru and Os were tested too, unless a doubt says otherwise, but are taken as open shells only where all four functionals prefer that by 8 kJ/mol or more, since exact exchange favours it. Other singlet molecules are restricted and untested. r²SCAN has no exact exchange, and usually puts barriers too low. Spin–orbit coupling is left out, but for the levels of free O, OH and halogen atoms, which are from separate first-order PBE0 runs in our DFT code.", "CCSD(T)": "On restricted Hartree–Fock orbitals with a frozen core, in def2-TZVPP, plus MP2's change on going to def2-QZVPP. It isn't extrapolated to a complete basis. Transition metals' outer s and p shells, and the d shells of Ga to Br and In to I, are correlated in these valence bases with no counterpoise correction, which overbinds their saddles and complexes (by up to 26 kJ/mol, or 39%, in a few tests in MP2).", "thermal_terms": "Ideal gases at 1 bar, of rigid rotors with unscaled harmonic vibrations, each in one conformer. The entropy of modes under about 100 cm⁻¹ is damped by Grimme's formula. All the methods share these terms.", "rates": "Transition-state theory from the free reactants over each saddle, with Eckart's tunnelling. That is in series with their meeting, as hard spheres 5 Å across, and with the products' parting, by detailed balance with such a meeting (or for a single product, with its falling apart at kT/h). They're forward rates, in the limit of high pressure, with any complex in a steady state. An error of 10 kJ/mol changes one eightfold at 300 °C. The shared entropies' error can be tenfold too, and isn't in the spread."}, "known_errors": ["Against measurements on small molecules, ωB97M-V missed three of our five marks. Its reaction enthalpies are off by 7 kJ/mol on average (8%) in 27 cases with no transition metal, which passed, and by 20 (24%) in 14 with one, which missed. Its 16 rates of abstraction are off threefold on average, which passed. Its 12 other rates are off twentyfold, and their changes between like cases by 106%, which missed. The worst are its only two of transition metals: Ti(NMe2)4 with NH3 is ten million times too slow, for no known reason, and Fe(CO)4 with H2, which changes spin, 20,000 times too fast. Its 20 activation energies are off by 7 kJ/mol (42%), which missed. In that order CCSD(T), which lacks that Ti case, is off by 6%, 16%, elevenfold, eightfold and 21%. Four more cases have no calculated rate. Nearly all the rates are of silanes and germanes, and none is of Mo, W, Ru, Rh or Ir, nor of an exchange between centres, a silylation, an addition to an oxo or a transfer of O.", "In 47 random cases with a rate, most of them small, a separate search from other random starts gave one over ten times higher in 1 (2%), by 300,000 times, and over ten times lower in 2.", "DFT refines only the potential's lowest saddle for a stage, unless that fails. "], "molecules": {"WCl5": {"spin": "doublet", "reacting_bonds": ["W–Cl 2.30 Å, order 1.10"], "charges_e": ["W +0.51"], "dipole_D": 0.77, "symmetry_number": 6}, "SiH2Cl2": {"spin": "singlet", "reacting_bonds": ["H–Si 1.47 Å, order 0.94"], "dipole_D": 1.23, "symmetry_number": 2}, "W(SiHCl2)Cl4": {"spin": "doublet", "reacting_bonds": ["W–Si 2.49 Å, order 0.86"], "charges_e": ["W +0.36"], "dipole_D": 1.67, "symmetry_number": 1}, "HCl": {"spin": "singlet", "reacting_bonds": ["H–Cl 1.28 Å, order 0.99"], "dipole_D": 1.26, "symmetry_number": 1}}, "reaction_enthalpy_at_298_K_kJ_mol": {"ωB97M-V": 61.3, "PW6B95-D3(BJ)": 60.0, "PBE0-D3(BJ)": 60.0, "r²SCAN-D4": 77.8, "CCSD(T)": 64.0, "range": "17.8 kJ/mol, 28% of their mean size", "signs": "agree"}, "of_which_zero_point_kJ_mol": -4.4, "reaction_entropy_at_298_K_J_mol_K": -13.6, "ωB97M-V_reaction_free_energy_at_1_bar_kJ_mol": {"100 °C": 66.6, "200 °C": 68.1, "300 °C": 69.5, "400 °C": 70.8}, "paths": [{"whole_spin": "doublet", "tries": 192, "path": "The lowest found. A lower one may exist.", "stages": [{"saddle_between": "the reactants' complex and the products' complex, by descents in DFT", "imaginary_mode_cm-1": "897i", "enthalpy_over_the_free_reactants_at_298_K_kJ_mol": {"ωB97M-V": 127.5, "PW6B95-D3(BJ)": 116.4, "PBE0-D3(BJ)": 105.2, "r²SCAN-D4": 108.8, "range": "22.3 kJ/mol, 19% of their mean size", "signs": "agree"}, "of_which_zero_point_kJ_mol": -4.8, "entropy_at_298_K_J_mol_K": -164.5, "parting": ["W–Cl 2.52 Å, order 0.62", "H–Si 1.96 Å, order 0.19"], "forming": ["W–Si 2.67 Å, order 0.68", "H–Cl 1.53 Å, order 0.46"], "other_bonds_between_the_two": ["W–H 1.93 Å, order 0.24", "Cl–Si 2.86 Å, order 0.14"], "charge_on_the_first_reactants_atoms_e": 0.01, "spin_on_them": 0.96, "structure_Å": "W 0.00 0.00 0.00; Cl 2.14 0.49 -0.47; Cl 0.37 1.55 1.95; Cl -1.81 -0.82 1.21; Cl -1.41 1.54 -0.89; Cl -0.08 -1.56 -1.61; Cl 0.45 -1.65 3.70; Si 0.79 -1.90 1.70; H 0.69 0.06 1.80; H 0.05 -3.07 1.21; Cl 2.79 -2.30 1.48"}]}], "rates": {"°C": [100, 200, 300, 400], "log10_rate_constant_cm3_per_molecule_and_s": {"ωB97M-V": [-32.7, -28.9, -26.3, -24.5], "PW6B95-D3(BJ)": [-31.1, -27.6, -25.3, -23.7], "PBE0-D3(BJ)": [-29.6, -26.4, -24.3, -22.8], "r²SCAN-D4": [-30.1, -26.8, -24.6, -23.1], "range": [3.1, 2.5, 2.0, 1.7]}, "ωB97M-V_log10_chance_per_collision": [-23.1, -19.3, -16.8, -15.0], "ωB97M-V_limited_at_300_°C_by": "a saddle", "ωB97M-V_tunnelling_factor_at_the_highest_saddle": [1.7, 1.4, 1.3, 1.2]}, "doubts": ["An open 5d shell has strong spin–orbit coupling, which is left out, and can move these energies by tens of kJ/mol."], "notes_on_the_results": {"doubts": ["In the product an atom bridges the metal and a Si (Si–Cl 2.09 Å, order 0.99), which its formula doesn't show."]}, "run_times": ["search over shapes, conformers and spins, with the learned potential OrbMol-v2, 4 runs (2 to 9 atoms): 10 to 39 s each on 4 vCPUs (AMD EPYC, Intel Xeon).", "ωB97X-D3(BJ) relaxations and vibrations, and single points in four functionals, in PySCF, 2 runs (6 to 9 atoms): 1,667 to 1,793 s each on 16 vCPUs (AMD EPYC).", "ωB97X-D3(BJ) relaxations and vibrations, and single points in four functionals, in PySCF, 2 runs (2 to 5 atoms): 8 to 66 s each on 4 vCPUs (AMD EPYC).", "search for a reaction's path, with the learned potential OrbMol-v2, 2 runs (11 atoms): 286 to 322 s each on 16 vCPUs (AMD EPYC).", "ωB97X-D3(BJ) saddle search and vibrations, and single points in four functionals, in PySCF (11 atoms): 5,687 s on 16 vCPUs (AMD EPYC).", "CCSD(T) in a triple-zeta basis, and MP2 in that and a quadruple-zeta one, in PySCF (6 atoms): 5,439 s on 16 vCPUs (AMD EPYC).", "CCSD(T) in a triple-zeta basis, and MP2 in that and a quadruple-zeta one, in PySCF, 2 runs (2 to 5 atoms): 4 to 63 s each on 4 vCPUs (AMD EPYC).", "CCSD(T) in a triple-zeta basis, and MP2 in that and a quadruple-zeta one, in PySCF (9 atoms): 17,926 s on 32 vCPUs (AMD EPYC)."]}